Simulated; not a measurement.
{"formula": "CaY8", "space_group": "I4/mmm", "property": "a calculation that gave no result", "of": {"calculation": "magnetocrystalline anisotropy", "settings": {"functional": "r2SCAN", "self-consistent": false}}, "method": {"name": "magnetocrystalline anisotropy, for the crystal as relaxed in r²SCAN", "program": "dft"}, "notes": ["The remaining notes are on the crystal's structure and ground state.", "r²SCAN can give a metal moments that are too large, or that the real one lacks, and can choose the wrong order."], "caution": "The crystal's structure or ground state is in some doubt; see the notes after the results.", "structure": {"cell": {"a": 10.976, "c": 5.179}, "sites": [["Ca", "2a", 0, 0, 0], ["Y", "8h", 0.3262, 0.3262, 0], ["Y", "8i", 0.3386, 0, 0]], "relaxed_in": "r²SCAN", "starting_structure": "a guess, made by putting other elements into a known structure and scaling its cell"}, "ground_state": {"method": "r²SCAN", "program": "dft", "energy_above_hull_meV_per_atom": 91, "magnetic_order": "antiferromagnetic", "kind_of_order_is_decided_in_this_method": false}, "notes_on_the_results": {"notes": ["The anisotropy is not settled, since the spins' response to spin–orbit coupling could not be solved.", "The remaining notes are on the crystal's structure and ground state.", "The magnetic order is undecided, since the runs disagree on how the lowest states rank.", "In its magnetic order, a distortion strains the crystal by up to 2.5%, which is averaged out in the structure that is given."]}, "run_times": {"this_calculation": ["r²SCAN single point with force-theorem magnetic anisotropy, stopped by an error (18 atoms, 96 k-points, spin-polarised): 2.6 min on 16 vCPUs (AMD EPYC)."]}}